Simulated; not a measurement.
{"formula": "TiNbSn", "space_group": "P6_3/mmc", "property": "plasma frequency and Fermi velocity", "method": {"name": "r²SCAN", "program": "The DFT code and BoltzTraP2 26.3.1", "known_error": "In our tests on 28 metals, its plasma frequencies missed the measured ones by 13% in the median and were mostly too high, most of all in the magnets Fe and FeSn, at 1.7 and 2.6 times the measured."}, "notes": ["BoltzTraP2 interpolated the bands from 360 irreducible k-points. The sums over the Fermi surface are at 300 K, without spin–orbit coupling. The plasma frequency is Drude's, unscreened. All electrons are taken to have one mean free path λ, which isn't calculated. Correlations that make electrons heavier are left out."], "structure": {"cell": {"a": 4.756, "c": 5.635}, "sites": [["Ti", "2c", "1/3", "2/3", 0.25], ["Nb", "2a", 0, 0, 0], ["Sn", "2d", "1/3", "2/3", 0.75]], "relaxed_in": "r²SCAN", "starting_structure": "a guess, made by putting other elements into another crystal's structure, and relaxing or resizing it with learned potentials"}, "values": {"plasma_frequency_eV": 3.84, "rms_fermi_velocity_1e5_m_per_s": 3.51, "resistivity_times_mean_free_path_1e-16_ohm_m2": 12.6, "lowest_plasma_frequency_eV": 3.19, "highest_plasma_frequency_eV": 4.88, "resistivity_times_mean_free_path_along_best_axis_1e-16_ohm_m2": 8.59, "resistivity_times_mean_free_path_along_worst_axis_1e-16_ohm_m2": 16.5}, "ground_state": {"method": "r²SCAN", "program": "dft", "energy_above_hull_meV_per_atom": 14, "magnetic_order": "none"}, "notes_on_the_results": {"notes": ["The plasma frequency is 3.19 eV in the ab plane and 4.88 along c, with a root mean square of 3.84. On their own k-mesh, these sums have 0.84 states per eV and atom at the Fermi level.", "The resistivity times λ is 16.5 × 10⁻¹⁶ Ω m² in the ab plane and 8.59 along c, with a harmonic mean of 12.6."]}, "run_times": {"this_property": ["r²SCAN single point with band energies, 4 runs (6 atoms, 448 k-points): from 9 s (bands at 168 k-points) to 16 s (bands at 320 k-points) on 4 vCPUs (AMD EPYC), summing to 52 s.", "r²SCAN single point with band energies (6 atoms, 448 k-points, bands at 360 k-points): 8 s on 16 vCPUs (AMD EPYC).", "BoltzTraP2, band interpolation and Boltzmann transport, 3 runs (6 atoms, 5 bands): from 3 s (70 irreducible k-points) to 4 s (360 irreducible k-points) on 4 vCPUs (AMD EPYC), summing to 11 s.", "Together these used 6.3 vCPU-minutes."]}}